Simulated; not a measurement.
{"formula": "La10GaSi5", "space_group": "C2", "property": "magnetic ground state among collinear orders", "method": {"name": "r²SCAN", "program": "dft", "known_error": "On metals with no moment on V to Ni or in an f shell in our tests, it told rightly whether a magnet has a net moment or is an antiferromagnet in 4 of 7, gave moments to 7 of 18 that have no magnetic order, and made weak magnets' moments several times too large. Its competing phases and elements may have used any of our builds. Put on one zero, their energies agreed within 0.13 meV per atom in nine of ten, but about one magnetic run in fifty ended in another state."}, "notes": ["The moments are spins alone, and a site's is that within a sphere whose radius is about 0.4 of its atom's shortest bond.", "A label such as La3 counts that element's sites, in the structure's order."], "caution": "Some of these results are doubtful; see the notes after them.", "structure": {"cell": {"a": 11.329, "b": 11.339, "c": 9.115, "beta": 128.36}, "sites": [["La", "4c", 0.0334, 0, 0.7096], ["La", "4c", 0.1396, 0.3167, 0.2921], ["La", "4c", 0.1539, 0.6662, 0.2939], ["La", "4c", 0.1763, 0.4865, 0.7098], ["La", "4c", 0.2219, 0.7417, 0.9373], ["Ga", "2a", 0, 0.8753, 0], ["Si", "2a", 0, 0.108, 0], ["Si", "2b", 0, 0.243, 0.5], ["Si", "2b", 0, 0.7428, 0.5], ["Si", "4c", 0.1129, 0.4924, 0.9996]], "relaxed_in": "r²SCAN", "starting_structure": "a guess, made by putting other elements into another crystal's structure, and relaxing or resizing it with learned potentials"}, "values": {"magnetic_order": "antiferromagnetic", "kind_of_order_is_decided_in_this_method": true, "net_moment_μB_per_formula_unit": 0.0, "site_moments_μB": {"La3": [0.09, -0.09], "La2": [0.08, -0.08, 0.05, -0.05], "La5": [0.05, -0.05], "La4": [0.08, -0.08], "La1": [0.04, -0.04]}, "list_of_orders": [{"order": "parallel spins (0.3 μB on La)", "energy_meV_per_magnetic_atom": 0}, {"order": "spins opposed in none of the La–La pairs at 5.67 Å, none at 5.72 Å, none at 5.76 Å and all at 6.98 Å (0.2 μB on La)", "energy_meV_per_magnetic_atom": 1.7}, {"order": "spins opposed in none of the La–La pairs at 5.67 Å, half at 5.72 Å, all at 5.76 Å and half at 6.98 Å (0.2 μB on La)", "energy_meV_per_magnetic_atom": 4.3}, {"order": "no moments", "energy_meV_per_magnetic_atom": 12.2}]}, "ground_state": {"method": "r²SCAN", "program": "dft", "energy_above_hull_meV_per_atom": 0}, "notes_on_the_results": {"notes": ["By their coarse meshes of k-points, the list's energies can be several meV off.", "The crystal's relaxation began in space group Fmm2 with 16 atoms in the primitive cell, and didn't keep that symmetry.", "Spins are opposed in half of the La2–La3 pairs at 3.42 Å and in none of the La3–La5 pairs at 3.49 Å. DFT often gives a metal weak moments that the real one lacks, so this one's may not be real.", "This is the lowest state found from 11 collinear starts. The list's distances and energies, per magnetic atom, are from rougher runs with fewer k-points, on the structure relaxed from parallel spins. The order that ends lowest has all at 5.67 Å, half at 5.72 Å, none at 5.76 Å and half at 6.98 Å opposed. With the two compared states relaxed and with the full k-points, this state lies 11.8 meV per magnetic atom below parallel spins. The atoms that count as magnetic here are 4/5 of the La.", "This order ends lower than any in the list, after a relaxation that strains the crystal by up to 2.3% and shifts atoms by up to 0.44 Å."]}}